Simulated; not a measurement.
{"property": "how strain changes a point defect's energies", "host": "zinc-blende BAs", "formula": "BAs", "defect": "Bi on a site of B", "symbol": "Bi_B", "method": "Plane-wave PAW DFT, in a supercell of 256 sites with one k-point away from Γ, Gaussian smearing of 0.01 eV and no symmetry, at 0 K and without vibrations, dispersion or spin–orbit coupling. Each charge starts from its own lowest site, structure and spin, which a search of many sites, rebonded shapes and random moves had found in r²SCAN and HSE06, without strain. HSE06 relaxed the atoms to 0.005 eV/Å without strain, and to 0.01 at each strain of the series. DD-r²SCAN, r²SCAN and HSEsol each moved the atoms again, without strain. Each method has its own lattice and elastic constants, and its cutoff's middle is 390 eV in HSE06, 450 eV in DD-r²SCAN, 450 eV in r²SCAN and 570 eV in HSEsol. DD-r²SCAN is a dielectric-dependent global hybrid on r²SCAN, whose 10.7% of exact exchange is the inverse of r²SCAN's optical permittivity. G₀W₀ gives only the slope of the host's gap, on r²SCAN's orbitals and lattice and among 6×6×6 k-points. Each relaxed cell was searched for lower electronic states, with an open shell's net spin held. A strained one starts from the unstrained structure and magnetic order, so another form may come lower under strain. Dipoles come from the stress less the perfect supercell's, averaged over the defect's own symmetry. Charged formation energies have Kumagai and Oba's correction, with r²SCAN's static permittivity and its slope in the strain. Their dipoles take the band edge's own slope, in place of the program's estimated offset.", "known_error": "Against measurements, and as a share of their mean size, HSE06 missed the volumes of 12 dopants in Si, Ge, GaAs and diamond by 20% on average, the pressure shifts of 16 levels in Si, Ge, GaAs and InP by 19%, and the traceless dipoles of 6 defects in Si and diamond by 26%, with every clear sign right. Most of those levels' shifts are largely the band's own. No other host was checked, and so no oxide or nitride.", "definitions": "Strain and stress are positive in tension. The conventional cell's a lies along x and its b in the plane of x and y, and tensors are listed as xx, yy, zz, yz, xz and xy. The elastic dipole is minus the formation energy's slope in the strain, with the atoms' chemical potentials fixed. The relaxation volume is that energy's slope in the pressure, where 1 Å³ is 6.24 meV/GPa. It's the crystal's change of volume at a fixed number of sites. An atom's listed neighbours are only its nearest, and may leave out bonds that are over about a tenth longer. A charged defect's values depend on where its electrons go, and have the Fermi level tied to the valence band's top unless they name the conduction band. Where a strain splits either edge, dipoles and slopes take its mean, while the series takes the highest valence state and the lowest conduction one. Under biaxial strain the crystal is a film on the named plane with a free face, and under uniaxial stress a bar along the named direction with free sides, both by linear elasticity. Slopes are for the printed orientation under each equivalent plane or direction. The series takes at each sign the one that lowers the energy most, as if the defect could turn. Each charge is oriented and turned by itself, so the difference of two charges' printed slopes needn't be a level's.", "notes": ["r²SCAN has no value for the charge 0, since an atom moved 0.36 Å from HSE06's structure."], "host_crystal": {"space_group": "F-43m", "a_b_c_Å": {"HSE06": [4.771, 4.771, 4.771], "DD-r²SCAN": [4.773, 4.773, 4.773], "r²SCAN": [4.785, 4.785, 4.785], "HSEsol": [4.746, 4.746, 4.746]}, "volume_per_atom_Å3": {"HSE06": 13.58, "DD-r²SCAN": 13.6, "r²SCAN": 13.69, "HSEsol": 13.36}, "bulk_modulus_GPa": {"HSE06": 146, "DD-r²SCAN": 145, "r²SCAN": 140, "HSEsol": 151}, "elastic_constants_in_HSE06_GPa": {"C11": 296, "C12": 71, "C44": 160}, "band_gap_eV": {"HSE06": 1.82, "DD-r²SCAN": 1.87, "r²SCAN": 1.38, "HSEsol": 1.75}, "gap_under_pressure_meV_per_GPa": {"HSE06": -6.7, "DD-r²SCAN": -6.5, "r²SCAN": -7.0, "HSEsol": -6.1, "G₀W₀": -5.5}, "dipole_to_add_per_unit_charge_for_the_conduction_band_in_HSE06_eV": [-1.0, -1.0, -1.0, 0.0, 0.0, 0.0]}, "states": [{"charge": 2, "net_spin_μB": 0, "structure_in_HSE06": {"point_group_within_0.04_Å": "-43m", "in_words": "One Bi has 4 As at 2.50 Å, and lies on a site of B, which in the perfect crystal has 4 neighbours at a mean 2.07 Å. The host's other largest moves are As by 0.44 Å, As by 0.44 Å, As by 0.44 Å and As by 0.44 Å.", "nearest_atoms_Å": ["Bi 0.00 0.00 0.00", "As 1.45 1.45 1.45", "As 1.45 -1.45 -1.45", "As -1.45 1.45 -1.45", "As -1.45 -1.45 1.45"]}, "Bader_charges_and_volumes_in_HSE06": "Bi +0.43 e and 23.1 Å³; the perfect host's As -0.20 e and 18.5 Å³; the perfect host's B +0.20 e and 8.7 Å³", "elastic_dipole_eV": {"HSE06": [25.8, 25.8, 25.8, 0.0, 0.0, 0.0], "DD-r²SCAN": [26.2, 26.2, 26.2, 0.0, 0.0, 0.0], "r²SCAN": [26.0, 26.0, 26.0, 0.0, 0.0, 0.0], "HSEsol": [26.0, 26.0, 26.0, 0.0, 0.0, 0.0]}, "relaxation_volume_Å3": {"HSE06": 28.4, "DD-r²SCAN": 29.0, "r²SCAN": 29.6, "HSEsol": 27.6}, "relaxation_volume_with_the_Fermi_level_at_the_conduction_band_Å3": {"HSE06": 26.3, "DD-r²SCAN": 26.9, "r²SCAN": 27.4, "HSEsol": 25.6}, "slopes_of_the_formation_energy": {"meV_per_%_of_biaxial_strain": {"(0 0 1), (0 1 0), (1 0 0)": {"HSE06": -393, "DD-r²SCAN": -404, "r²SCAN": -400, "HSEsol": -391}}, "meV_per_%_of_strain_under_uniaxial_stress": {"[1 1 0], [1 -1 0], [1 0 -1], [0 1 1], [0 1 -1], [1 0 1]": {"HSE06": -193, "DD-r²SCAN": -199, "r²SCAN": -197, "HSEsol": -191}}}}, {"charge": 1, "net_spin_μB": 1, "structure_in_HSE06": {"point_group_within_0.04_Å": "-43m", "in_words": "One Bi has 4 As at 2.55 Å, and lies on a site of B, which in the perfect crystal has 4 neighbours at a mean 2.07 Å. The host's other largest moves are As by 0.48 Å, As by 0.48 Å, As by 0.48 Å and As by 0.48 Å. The largest moments, in μB, are 0.12 on As, 0.12 on As, 0.12 on As and 0.12 on As.", "nearest_atoms_Å": ["Bi 0.00 0.00 0.00", "As 1.47 1.47 1.47", "As 1.47 -1.47 -1.47", "As -1.47 1.47 -1.47", "As -1.47 -1.47 1.47"]}, "Bader_charges_and_volumes_in_HSE06": "Bi +0.48 e and 23.3 Å³", "elastic_dipole_eV": {"HSE06": [25.9, 25.9, 25.9, 0.0, 0.0, 0.0], "DD-r²SCAN": [26.4, 26.4, 26.4, 0.0, 0.0, 0.0], "r²SCAN": [26.0, 26.0, 26.0, 0.0, 0.0, 0.0], "HSEsol": [26.0, 26.0, 26.0, 0.0, 0.0, 0.0]}, "relaxation_volume_Å3": {"HSE06": 28.5, "DD-r²SCAN": 29.2, "r²SCAN": 29.6, "HSEsol": 27.6}, "relaxation_volume_with_the_Fermi_level_at_the_conduction_band_Å3": {"HSE06": 27.4, "DD-r²SCAN": 28.1, "r²SCAN": 28.5, "HSEsol": 26.6}, "slopes_of_the_formation_energy": {"meV_per_%_of_biaxial_strain": {"(0 0 1), (0 1 0), (1 0 0)": {"HSE06": -395, "DD-r²SCAN": -406, "r²SCAN": -400, "HSEsol": -391}}, "meV_per_%_of_strain_under_uniaxial_stress": {"[1 1 0], [1 -1 0], [1 0 -1], [0 1 1], [0 1 -1], [1 0 1]": {"HSE06": -194, "DD-r²SCAN": -200, "r²SCAN": -197, "HSEsol": -191}}}}, {"charge": 0, "net_spin_μB": 0, "structure_in_HSE06": {"point_group_within_0.04_Å": "3m", "in_words": "One Bi has 4 As at 2.57 to 2.67 Å, and lies 0.27 Å from a site of B, which in the perfect crystal has 4 neighbours at a mean 2.07 Å. The host's other largest moves are As by 0.88 Å, As by 0.40 Å, As by 0.40 Å and As by 0.40 Å.", "nearest_atoms_Å": ["Bi 0.00 0.00 0.00", "As 1.24 -1.59 -1.59", "As -1.59 1.24 -1.59", "As -1.59 -1.59 1.24", "As 1.54 1.54 1.54"]}, "Bader_charges_and_volumes_in_HSE06": "Bi +0.55 e and 23.1 Å³", "elastic_dipole_eV": {"HSE06": [25.4, 25.4, 25.4, 2.5, 2.5, 2.5], "DD-r²SCAN": [25.8, 25.8, 25.8, 2.4, 2.4, 2.4], "HSEsol": [25.4, 25.4, 25.4, 2.5, 2.5, 2.5]}, "relaxation_volume_Å3": {"HSE06": 27.9, "DD-r²SCAN": 28.6, "HSEsol": 27.0}, "slopes_of_the_formation_energy": {"meV_per_%_of_biaxial_strain": {"(0 0 1), (0 1 0), (1 0 0)": {"HSE06": -386, "DD-r²SCAN": -398, "HSEsol": -382}}, "meV_per_%_of_strain_under_uniaxial_stress": {"[1 1 0], [0 1 1], [1 0 1]": {"HSE06": -215, "DD-r²SCAN": -220, "HSEsol": -213}, "[1 -1 0], [1 0 -1], [0 1 -1]": {"HSE06": -164, "DD-r²SCAN": -171, "HSEsol": -161}}}}], "levels": [{"transition": "(+2/+1)", "above_the_valence_band_eV": {"HSE06": 0.6, "DD-r²SCAN": 0.54, "r²SCAN": 0.23, "HSEsol": 0.57}, "growth_of_its_distance_from_the_valence_band_meV_per_GPa": {"HSE06": 1, "DD-r²SCAN": 1, "r²SCAN": 0, "HSEsol": 0}, "growth_of_its_distance_from_the_conduction_band_meV_per_GPa": {"HSE06": -7, "DD-r²SCAN": -7, "r²SCAN": -7, "HSEsol": -6}}, {"transition": "(+1/0)", "above_the_valence_band_eV": {"HSE06": 1.05, "DD-r²SCAN": 1.06, "HSEsol": 1.02}, "growth_of_its_distance_from_the_valence_band_meV_per_GPa": {"HSE06": -4, "DD-r²SCAN": -4, "HSEsol": -4}, "growth_of_its_distance_from_the_conduction_band_meV_per_GPa": {"HSE06": -3, "DD-r²SCAN": -3, "HSEsol": -2}}], "agreement_of_the_methods": "Each of the defect's volumes and slopes has 3 to 4 methods. Of the 13 that aren't close to zero, they agree on every sign, and their range is a median 5% of the largest size.", "series_in_HSE06": {"hydrostatic_pressure": {"volume_change_%": [-1.5, 0.0, 1.5], "pressure_GPa": [2.26, 0.0, -2.11], "band_gap_eV": [1.804, 1.819, 1.834], "charge_+2": {"change_in_formation_energy_meV": [393, 0, -381], "the_same_at_the_conduction_band_meV": [362, 0, -352], "mean_distance_from_Bi_to_its_4_nearest_As_Å": [2.496, 2.505, 2.515]}, "charge_+1": {"change_in_formation_energy_meV": [394, 0, -383], "the_same_at_the_conduction_band_meV": [378, 0, -369], "mean_distance_from_Bi_to_its_4_nearest_As_Å": [2.538, 2.548, 2.558]}, "charge_0": {"change_in_formation_energy_meV": [385, 0, -376], "mean_distance_from_Bi_to_its_4_nearest_As_Å": [2.585, 2.596, 2.607]}, "(+2/+1)_above_the_valence_band_eV": [0.598, 0.597, 0.595], "(+1/0)_above_the_valence_band_eV": [1.044, 1.053, 1.061]}, "biaxial_strain_on_(0 0 1)_unless_another_is_named": {"strain_%": [-2.0, -1.0, 0.0, 1.0, 2.0], "stress_GPa": [-7.17, -3.45, 0.0, 3.2, 6.18], "volume_change_per_unit_strain": 1.52, "band_gap_eV": [1.547, 1.685, 1.819, 1.603, 1.396], "rise_of_the_valence_top_beyond_its_mean_slope_meV": [111, 53, 0, 99, 195], "what_spin–orbit_coupling_would_add_to_that_rise_meV": [-2, -1, 0, -33, -47], "charge_+2": {"change_in_formation_energy_meV": [1017, 501, 0, -192, -386], "the_same_at_the_conduction_band_meV": [473, 233, 0, -624, -1232], "mean_distance_from_Bi_to_its_4_nearest_As_Å": [2.486, 2.496, 2.505, 2.515, 2.525]}, "charge_+1": {"change_in_formation_energy_meV": [898, 447, 0, -295, -595], "the_same_at_the_conduction_band_meV": [626, 313, 0, -512, -1019], "mean_distance_from_Bi_to_its_4_nearest_As_Å": [2.527, 2.537, 2.548, 2.558, 2.569]}, "charge_0": {"change_in_formation_energy_meV": [759, 383, 0, -390, -789], "mean_distance_from_Bi_to_its_4_nearest_As_Å": [2.574, 2.585, 2.596, 2.606, 2.615]}, "(+2/+1)_above_the_valence_band_eV": [0.478, 0.543, 0.597, 0.493, 0.388], "(+1/0)_above_the_valence_band_eV": [0.913, 0.988, 1.053, 0.958, 0.86]}, "uniaxial_stress_along_[1 1 0]_unless_another_is_named": {"strain_%": [-1.0, 0.0, 1.0], "stress_GPa": [-3.36, 0.0, 3.17], "volume_change_per_unit_strain": 0.75, "band_gap_eV": [1.709, 1.819, 1.705], "rise_of_the_valence_top_beyond_its_mean_slope_meV": [70, 0, 48], "what_spin–orbit_coupling_would_add_to_that_rise_meV": [-26, 0, -14], "charge_+2": {"change_in_formation_energy_meV": [334, 0, -97], "the_same_at_the_conduction_band_meV": [113, 0, -325], "mean_distance_from_Bi_to_its_4_nearest_As_Å": [2.501, 2.505, 2.51]}, "charge_+1": {"change_in_formation_energy_meV": [256, 0, -155], "the_same_at_the_conduction_band_meV": [146, 0, -270], "mean_distance_from_Bi_to_its_4_nearest_As_Å": [2.543, 2.548, 2.553]}, "charge_0": {"direction": ["[1 -1 0]", null, "[1 1 0]"], "change_in_formation_energy_meV": [158, 0, -226], "mean_distance_from_Bi_to_its_4_nearest_As_Å": [2.591, 2.596, 2.601]}, "(+2/+1)_above_the_valence_band_eV": [0.519, 0.597, 0.538], "(+1/0)_above_the_valence_band_eV": [0.954, 1.053, 0.982]}}, "run_times": ["HSE06 relaxation and search for lower states of the perfect supercell, in the DFT code (256 atoms): 41 s on one H200.", "HSE06 relaxation and search for lower states, in the DFT code, 3 runs (256 atoms): 44 to 64 s each on one H100.", "HSE06 relaxations and searches for lower states under strain of the perfect supercell, in the DFT code, 4 runs (256 atoms): 72 to 138 s each on one H200.", "HSE06 relaxations and searches for lower states under strain, in the DFT code, 3 runs (256 atoms): 298 to 334 s each on one H100.", "DD-r²SCAN relaxation and search for lower states of the perfect supercell, in the DFT code (256 atoms): 54 s on one H200.", "DD-r²SCAN relaxation and search for lower states, in the DFT code, 3 runs (256 atoms): 65 to 82 s each on one H100.", "r²SCAN relaxation and search for lower states of the perfect supercell, in the DFT code (256 atoms): 276 s on 16 vCPUs (AMD EPYC).", "r²SCAN relaxation and search for lower states, in the DFT code, 3 runs (256 atoms): 300 to 782 s each on 16 vCPUs (AMD EPYC 9755, Intel Xeon 6975P-C).", "HSEsol relaxation and search for lower states of the perfect supercell, in the DFT code (256 atoms): 88 s on one H100.", "HSEsol relaxation and search for lower states, in the DFT code, 3 runs (256 atoms): 79 to 115 s each on one H100."]}